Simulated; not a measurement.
{"title": "Native point defects in HfSi2", "crystal": {"formula": "HfSi2", "structure": "C49", "space group": "Cmcm (63)", "r²SCAN conventional cell's edges in Å, and its angles": [3.656, 14.59, 3.641, 90.0, 90.0, 90.0]}, "method": "Plane-wave PAW DFT in our DFT code, in a periodic cell of 108 sites, at the perfect crystal's lattice at 0 K, with no spin–orbit coupling or zero-point energy. The learned potential PET-MAD proposed the starting structures, and gives none of the values. Structures and vibrations are r²SCAN's, without spin, with 0.25 eV of Gaussian smearing and k-points about 0.24 Å⁻¹ apart. Energies are single points on an interpolated mesh that is three times as fine, extrapolated from 0.15 eV of smearing to none, each with a search for lower electronic and magnetic states at 0.34 Å⁻¹. PBEsol and RPBE take those structures, scaled to their own volumes of the crystal. The smooth cutoff's middle is 360 eV in r²SCAN and 360 eV in the others. Each energy is corrected to zero pressure, by r²SCAN's stress and bulk modulus. The vibrations of 3 higher forms were run separately, in 16 minutes on an H100, and aren't among its listed runs.", "lab_check": "This method missed its lab check. The main method differed from the measured values of 12 energies of vacancies' formation and migration by 12% on average; 5 elements' activation energies of self-diffusion by 3% on average; 5 elements' diffusion coefficients at high temperatures by a factor of 6.9 on average (all too low); 7 tracers' activation energies in compounds by 27% on average (5 too high); and 4 tracers' diffusion coefficients in compounds by a factor of 110 on average (all too low). Those are in Al, Co, Cu, Mo, MoSi2, Ni2Si, Ni3Al, NiAl, TiAl and W, and we found no firm value for Ru, Rh or Ir. Only the compounds' tracers were outside our limits. Compounds were taken as exactly stoichiometric, though a slight excess of one element can move their energies by more than these misses.", "our_tests": "In r²SCAN, in five or six crystals of high symmetry, cells of over twice the size moved 24 single defects' formation energies by 2% on average (0.13 eV at most), and 10 vacancies' barriers by 2% (0.08 eV). One of those cells' 9 searches for an interstitial missed its lowest form, by 0.2 eV. Denser k-points moved such energies by under 1% on average, and prefactors by up to threefold. A second search, on another potential, repeated 20 of 20 defects' barriers, and VASP's single points differed on 13 by under 1% on average (0.04 eV at most). A search can still miss a lower form or route. ", "about": "Defects are dilute and in equilibrium, which a real film may be far from at 400 °C or less. All methods take their entropies from r²SCAN's classical harmonic vibrations, with any under 1.0 THz raised to that, and with an even thermal expansion to first order. Electrons' and spins' entropies are left out. A compound's formation energies are effective ones: the slope of the Arrhenius plot of a defect's number at 300 °C, at a fixed composition, which is about zero for the defect that holds an excess. An excess of either element is held in solution, though a real crystal may shed it as another phase. Lengths are in Å, volumes in Å³, charges in e and moments in μB. Bader charges are rough, and are left out where the program found their basins unstable.", "search": "Each unlike site's vacancy or antisite was shaken, and an extra atom was tried in the holes and as dumbbells. DFT relaxed the lowest few of each. A compound's vacancy may fall lower by taking in an atom of the other element, which isn't sought here.", "supercell": [[10.9682, 0.0, 0.0], [-5.4841, 7.2948, 10.9243], [5.4841, -7.2948, 10.9243]], "perfect crystal, in r²SCAN": {"Si": {"mean Bader charge": -0.73, "mean Bader volume": 17.6}, "Hf": {"mean Bader charge": 1.46, "mean Bader volume": 13.4}}, "sets of far-apart defects that keep the composition, eV": {"the vacancies of one formula unit": {"r²SCAN": 1.89, "PBEsol": 2.48, "RPBE": 1.7}, "one antisite of each kind": {"r²SCAN": 5.14, "PBEsol": 4.99, "RPBE": 4.53}, "Hf's vacancy and interstitial": {"r²SCAN": 7.0, "PBEsol": 7.06, "RPBE": 6.32}, "Si's vacancy and interstitial": {"r²SCAN": 4.17, "PBEsol": 4.32, "RPBE": 3.87}}, "defects": [{"defect": "Hf vacancy", "stoichiometric": {"effective formation energy, eV": {"r²SCAN": 0.63, "PBEsol": 0.83, "RPBE": 0.57}, "log10 of its share of the sites at 400 °C": {"r²SCAN": -5.5, "PBEsol": -7.0, "RPBE": -5.0}}, "0.2 at.% more Hf": {"effective formation energy, eV": {"r²SCAN": 1.89, "PBEsol": 2.48, "RPBE": 1.7}, "log10 of its share of the sites at 400 °C": {"r²SCAN": -11.5, "PBEsol": -15.9, "RPBE": -10.1}}, "0.2 at.% more Si": {"effective formation energy, eV": {"r²SCAN": 0.0, "PBEsol": 0.0, "RPBE": 0.0}, "log10 of its share of the sites at 400 °C": {"r²SCAN": -2.5, "PBEsol": -2.5, "RPBE": -2.5}}, "r²SCAN relaxation volume": -7.1, "in r²SCAN": {"parts": [{"part": "Hf vacancy", "neighbours": {"Si": "4 at 2.52, 4 at 2.69, 2 at 2.85"}, "neighbours in the perfect cell": {"Si": "4 at 2.69, 4 at 2.79, 2 at 2.95"}, "neighbours' mean Bader charges": {"Si": -0.58}}]}, "structure": {"elements, in order": "Si72Hf35", "positions": [[7.3122, -3.6428, 13.6553], [7.3122, 3.5566, 11.8801], [7.3122, -6.5415, 11.8344], [1.8281, -0.7974, 2.731], [1.8281, 3.6549, 6.358], [7.3122, 3.5566, 15.4308], [1.8281, 0.7532, 4.552], [1.8281, -0.7885, 6.3797], [1.8281, 3.6419, 10.0154], [12.7962, -3.6369, 8.2], [1.8281, 0.7788, 8.1983], [1.828, -0.7787, 10.0167], [1.8282, 3.6395, 13.6553], [12.7962, -3.6376, 11.8352], [1.8281, 0.7593, 11.8352], [1.8281, -0.7876, 13.6553], [7.3122, -3.6529, 6.371], [12.7962, -3.6376, 15.4754], [1.8281, 0.7592, 15.4755], [1.8281, -0.7787, 17.2939], [7.3122, -3.6399, 10.0283], [7.3121, 3.6579, 8.1863], [1.8281, 0.7788, 19.1123], [-3.656, 6.5063, 10.0067], [10.9684, -3.6586, 13.6553], [0.0032, 3.6459, 11.841], [10.9662, -6.5376, 11.8332], [5.4795, -0.7924, 2.731], [5.4798, 3.6472, 6.3627], [0.0032, 3.6459, 15.4697], [5.4821, 0.757, 4.5532], [5.4802, -0.788, 6.374], [5.4873, 3.6462, 10.0026], [5.485, -3.6441, 8.194], [5.4763, 0.7651, 8.1866], [5.473, -0.7004, 10.0557], [5.5321, 3.5597, 13.6552], [5.4857, -3.6389, 11.8417], [5.6146, 0.902, 11.9109], [5.5168, -0.6757, 13.6553], [10.9714, -3.6486, 6.3837], [5.4857, -3.6389, 15.4689], [5.6147, 0.9019, 15.3996], [5.473, -0.7004, 17.255], [10.9639, -3.6476, 10.0237], [0.0009, 3.6507, 8.1924], [5.4763, 0.7652, 19.124], [-0.0039, 6.507, 10.0124], [3.6559, -3.6586, 13.6553], [3.6531, 3.646, 11.841], [14.6263, -6.5376, 11.8331], [9.1449, -0.7923, 2.731], [-1.8237, 3.6472, 6.3627], [3.6531, 3.6459, 15.4696], [9.1423, 0.7571, 4.5532], [9.1441, -0.7879, 6.374], [-1.8311, 3.6462, 10.0025], [9.1393, -3.6441, 8.1939], [9.148, 0.7653, 8.1866], [9.1513, -0.7001, 10.0557], [-1.8761, 3.5594, 13.6553], [9.1386, -3.6389, 11.8417], [9.0098, 0.9025, 11.9109], [9.1074, -0.6751, 13.6553], [3.6529, -3.6486, 6.3838], [9.1386, -3.6388, 15.4689], [9.0098, 0.9023, 15.3998], [9.1514, -0.7003, 17.255], [3.6604, -3.6476, 10.0237], [3.6552, 3.6507, 8.1924], [9.1481, 0.7653, 19.1241], [3.66, 6.5069, 10.0123], [7.3122, -1.5249, 11.8279], [7.3122, 1.5472, 17.3255], [7.3121, -1.5249, 15.4827], [12.7963, -5.7536, 10.0133], [7.3121, -1.5329, 19.0989], [7.3122, 1.5328, 2.7311], [1.8281, 5.7492, 11.8291], [7.3121, 1.5412, 6.373], [7.3122, -1.5456, 4.5572], [7.3121, 1.5472, 9.9852], [7.3122, -1.5329, 8.2118], [0.0022, 1.5343, 13.6553], [10.9707, -1.5406, 11.8498], [-0.006, 1.5337, 17.288], [10.9707, -1.5406, 15.4608], [5.4881, -5.7568, 10.0192], [10.9621, -1.538, 19.1069], [0.0039, 1.5334, 2.731], [5.4908, 5.7239, 11.8398], [0.004, 1.5381, 6.3672], [10.975, -1.5711, 4.5465], [-0.006, 1.5337, 10.0226], [10.962, -1.5381, 8.2037], [3.654, 1.5342, 13.6553], [3.6535, -1.5407, 11.8498], [3.6623, 1.5337, 17.2879], [3.6535, -1.5407, 15.4608], [9.1362, -5.7568, 10.0192], [3.6623, -1.5381, 19.1069], [3.6523, 1.5334, 2.7311], [-1.8347, 5.7236, 11.8399], [3.6521, 1.538, 6.3672], [3.6493, -1.5711, 4.5464], [3.6622, 1.5337, 10.0227], [3.6623, -1.5381, 8.2038]]}}, {"defect": "Si vacancy", "stoichiometric": {"effective formation energy, eV": {"r²SCAN": 0.63, "PBEsol": 0.83, "RPBE": 0.57}, "log10 of its share of the sites at 400 °C": {"r²SCAN": -5.2, "PBEsol": -6.7, "RPBE": -4.7}}, "0.2 at.% more Hf": {"effective formation energy, eV": {"r²SCAN": 0.0, "PBEsol": 0.0, "RPBE": 0.0}, "log10 of its share of the sites at 400 °C": {"r²SCAN": -2.2, "PBEsol": -2.2, "RPBE": -2.2}}, "0.2 at.% more Si": {"effective formation energy, eV": {"r²SCAN": 0.94, "PBEsol": 1.24, "RPBE": 0.85}, "log10 of its share of the sites at 400 °C": {"r²SCAN": -6.7, "PBEsol": -8.9, "RPBE": -6.0}}, "r²SCAN relaxation volume": -4.5, "in r²SCAN": {"parts": [{"part": "Si vacancy", "site's multiplicity and symmetry": "4, m2m", "neighbours": {"Si": "2 at 2.06", "Hf": "4 at 2.72, 2 at 2.97"}, "neighbours in the perfect cell": {"Si": "2 at 2.39", "Hf": "4 at 2.69, 2 at 2.95"}, "neighbours' mean Bader charges": {"Si": -1.09, "Hf": 1.46}}]}, "structure": {"elements, in order": "Si71Hf36", "positions": [[7.312, -3.6777, 13.6522], [7.3121, 3.6574, 11.8346], [1.828, -0.4886, 2.5315], [1.828, 3.6479, 6.3769], [7.3121, 3.657, 15.4668], [1.828, 0.7291, 4.5446], [1.828, -0.7702, 6.3854], [1.828, 3.6483, 10.0187], [12.7963, -3.6479, 8.197], [1.828, 0.7731, 8.2029], [1.828, -0.7757, 10.0193], [1.828, 3.6482, 13.6506], [12.7963, -3.6457, 11.8346], [1.828, 0.7685, 11.8345], [1.828, -0.7756, 13.6497], [7.312, -3.6471, 6.3681], [12.7962, -3.6478, 15.4721], [1.828, 0.7731, 15.4662], [1.828, -0.7702, 17.2838], [7.312, -3.6777, 10.017], [7.3121, 3.6572, 8.2023], [1.828, 0.7291, 19.1248], [-3.6561, 6.8064, 10.2138], [10.9631, -3.661, 13.6561], [-0.0041, 3.6603, 11.8346], [10.9265, -6.5337, 11.8347], [5.4863, -0.7686, 2.741], [5.4854, 3.6513, 6.3839], [-0.0076, 3.6615, 15.4726], [5.4847, 0.7916, 4.5558], [5.473, -0.7748, 6.3625], [5.4962, 3.6525, 10.0167], [5.4858, -3.6454, 8.1954], [5.4838, 0.7679, 8.1937], [5.4864, -0.7793, 10.0143], [5.4962, 3.6524, 13.6526], [5.5117, -3.6899, 11.8346], [5.4854, 0.7724, 11.8345], [5.4865, -0.7794, 13.6546], [10.9695, -3.6437, 6.361], [5.4858, -3.6453, 15.4737], [5.4839, 0.7677, 15.4755], [5.473, -0.775, 17.3066], [10.9631, -3.6612, 10.0131], [-0.0077, 3.6617, 8.1965], [5.4847, 0.7914, 19.1136], [0.0022, 6.5261, 10.0041], [3.6609, -3.6611, 13.6561], [3.6601, 3.6604, 11.8346], [14.6659, -6.5336, 11.8347], [9.1378, -0.7687, 2.741], [-1.8295, 3.6513, 6.384], [3.6637, 3.6615, 15.4726], [9.1395, 0.7914, 4.5558], [9.1512, -0.7749, 6.3626], [-1.8402, 3.6525, 10.0166], [9.1385, -3.6454, 8.1953], [9.1403, 0.7678, 8.1937], [9.1377, -0.7795, 10.0144], [-1.8401, 3.6524, 13.6525], [9.1127, -3.69, 11.8346], [9.1388, 0.7723, 11.8345], [9.1377, -0.7794, 13.6547], [3.6546, -3.6437, 6.361], [9.1385, -3.6453, 15.4738], [9.1403, 0.7678, 15.4754], [9.1512, -0.7748, 17.3066], [3.6609, -3.6611, 10.0131], [3.6636, 3.6617, 8.1965], [9.1396, 0.7916, 19.1135], [3.6538, 6.5262, 10.0042], [7.3121, 1.5318, 13.6553], [7.3121, -1.5498, 11.8345], [7.3121, 1.5447, 17.2884], [7.3121, -1.535, 15.4826], [12.7962, -5.7596, 10.0212], [7.3121, -1.539, 19.115], [7.3121, 1.5353, 2.7238], [1.828, 5.7667, 11.8347], [7.3121, 1.5449, 6.3808], [7.312, -1.5391, 4.5543], [7.3121, 1.5318, 10.0138], [7.3121, -1.5351, 8.1864], [-0.0021, 1.5454, 13.6561], [10.9652, -1.5518, 11.8345], [0.0064, 1.5453, 17.2951], [10.9696, -1.544, 15.4774], [5.4697, -5.7597, 9.9794], [10.9951, -1.5244, 19.1423], [-0.0144, 1.5352, 2.7657], [5.4617, 5.749, 11.8347], [0.0063, 1.5454, 6.374], [10.9951, -1.5245, 4.527], [-0.0021, 1.5455, 10.0129], [10.9696, -1.5441, 8.1917], [3.6581, 1.5454, 13.6562], [3.659, -1.5518, 11.8345], [3.6496, 1.5453, 17.2952], [3.6545, -1.544, 15.4773], [9.1546, -5.7596, 9.9794], [3.629, -1.5243, 19.1423], [3.6704, 1.5352, 2.7657], [-1.8058, 5.7489, 11.8347], [3.6496, 1.5454, 6.374], [3.6291, -1.5245, 4.527], [3.6581, 1.5455, 10.013], [3.6545, -1.5441, 8.1917]]}}, {"defect": "Si vacancy", "stoichiometric": {"effective formation energy, eV": {"r²SCAN": 1.35, "PBEsol": 1.44, "RPBE": 1.22}, "log10 of its share of the sites at 400 °C": {"r²SCAN": -10.1, "PBEsol": -10.8, "RPBE": -9.1}}, "0.2 at.% more Hf": {"effective formation energy, eV": {"r²SCAN": 0.72, "PBEsol": 0.62, "RPBE": 0.65}, "log10 of its share of the sites at 400 °C": {"r²SCAN": -7.1, "PBEsol": -6.4, "RPBE": -6.6}}, "0.2 at.% more Si": {"effective formation energy, eV": {"r²SCAN": 1.66, "PBEsol": 1.86, "RPBE": 1.5}, "log10 of its share of the sites at 400 °C": {"r²SCAN": -11.6, "PBEsol": -13.0, "RPBE": -10.4}}, "r²SCAN relaxation volume": -2.7, "in r²SCAN": {"parts": [{"part": "Si vacancy", "site's multiplicity and symmetry": "4, m2m", "neighbours": {"Si": "4 at 2.55", "Hf": "4 at 2.83"}, "neighbours in the perfect cell": {"Si": "4 at 2.58", "Hf": "4 at 2.79"}, "neighbours' mean Bader charges": {"Si": -0.61, "Hf": 1.45}}]}}, {"defect": "Hf on Si's site", "stoichiometric": {"effective formation energy, eV": {"r²SCAN": 3.42, "PBEsol": 3.3, "RPBE": 3.08}, "log10 of its share of the sites at 400 °C": {"r²SCAN": -23.8, "PBEsol": -22.9, "RPBE": -21.3}}, "0.2 at.% more Hf": {"effective formation energy, eV": {"r²SCAN": 1.53, "PBEsol": 0.82, "RPBE": 1.38}, "log10 of its share of the sites at 400 °C": {"r²SCAN": -14.9, "PBEsol": -9.6, "RPBE": -13.7}}, "0.2 at.% more Si": {"effective formation energy, eV": {"r²SCAN": 4.36, "PBEsol": 4.54, "RPBE": 3.93}, "log10 of its share of the sites at 400 °C": {"r²SCAN": -28.3, "PBEsol": -29.6, "RPBE": -25.0}}, "r²SCAN relaxation volume": 12.5, "in r²SCAN": {"parts": [{"part": "Hf on Si's site", "site's multiplicity and symmetry": "4, m2m", "neighbours": {"Si": "2 at 2.72, 4 at 2.77", "Hf": "4 at 2.80"}, "Bader charge": 0.89, "Bader volume": 14.7}], "other atoms far off any site, with that distance": [["Hf", 0.82]]}, "structure": {"elements, in order": "Si71Hf37", "positions": [[7.3123, -3.7046, 13.7531], [7.3121, 3.6874, 11.8345], [1.8281, -0.5076, 2.6341], [1.8281, 3.6301, 6.3935], [7.3122, 3.6764, 15.4521], [1.8281, 0.7678, 4.6111], [1.828, -0.774, 6.3974], [1.8281, 3.646, 10.0225], [12.7962, -3.6433, 8.1668], [1.828, 0.7885, 8.2124], [1.828, -0.7588, 10.0259], [1.828, 3.6461, 13.6465], [12.7962, -3.6497, 11.8346], [1.828, 0.7921, 11.8345], [1.828, -0.7588, 13.6431], [7.3121, -3.6647, 6.3513], [12.7962, -3.6433, 15.5022], [1.828, 0.7884, 15.4567], [1.828, -0.774, 17.2716], [7.3119, -3.7046, 9.9159], [7.3122, 3.6765, 8.2168], [1.8282, 0.7675, 19.0581], [-3.656, 6.787, 10.1107], [10.9891, -3.6513, 13.6779], [-0.014, 3.6764, 11.8345], [10.9478, -6.5481, 11.8346], [5.4907, -0.778, 2.7507], [5.4942, 3.6589, 6.4034], [-0.0106, 3.662, 15.4618], [5.5443, 0.7496, 4.616], [5.4903, -0.8042, 6.3945], [5.4931, 3.6706, 10.025], [5.4621, -3.6359, 8.1557], [5.4891, 0.7596, 8.2158], [5.4899, -0.7884, 10.0262], [5.4932, 3.6705, 13.6442], [5.4005, -3.7027, 11.8343], [5.4924, 0.7654, 11.8345], [5.49, -0.7885, 13.6428], [10.9782, -3.6359, 6.3414], [5.4622, -3.6359, 15.5133], [5.4891, 0.7594, 15.4533], [5.4904, -0.8043, 17.2745], [10.9891, -3.6513, 9.991], [-0.0106, 3.6621, 8.2072], [5.5444, 0.7496, 19.0531], [0.0067, 6.5168, 9.9941], [3.6352, -3.6513, 13.678], [3.6701, 3.6764, 11.8345], [14.6448, -6.5481, 11.8346], [9.1336, -0.7781, 2.7507], [-1.8382, 3.6589, 6.4034], [3.6667, 3.6621, 15.4618], [9.0799, 0.7495, 4.6161], [9.1339, -0.8044, 6.3946], [-1.837, 3.6706, 10.0249], [9.1621, -3.636, 8.1557], [9.1351, 0.7595, 8.2158], [9.1343, -0.7885, 10.0262], [-1.8371, 3.6705, 13.6441], [9.2238, -3.7029, 11.8346], [9.1318, 0.7653, 11.8345], [9.1343, -0.7884, 13.6428], [3.6459, -3.6359, 6.3413], [9.1622, -3.636, 15.5133], [9.1352, 0.7594, 15.4533], [9.1339, -0.8043, 17.2746], [3.6351, -3.6513, 9.9911], [3.6667, 3.6621, 8.2073], [9.0799, 0.7496, 19.053], [3.6495, 6.517, 9.9941], [7.3121, 1.5489, 13.6429], [7.3121, -1.6335, 11.8345], [7.3121, 1.5524, 17.2407], [7.3122, -1.5615, 15.4653], [12.7963, -5.7619, 10.013], [7.3122, -1.564, 19.1075], [7.3123, 1.5329, 2.7319], [1.8281, 5.7582, 11.8345], [7.3121, 1.5524, 6.4283], [7.3121, -1.564, 4.5616], [7.3121, 1.5489, 10.0261], [7.3121, -1.5614, 8.2038], [-0.0102, 1.5521, 13.6454], [10.9666, -1.5597, 11.8345], [-0.0138, 1.5417, 17.2615], [10.975, -1.536, 15.4722], [5.349, -5.7744, 9.8332], [10.9815, -1.5152, 19.1213], [-0.1351, 1.5202, 2.9117], [5.4867, 5.7985, 11.8346], [-0.0139, 1.5418, 6.4077], [10.9815, -1.5152, 4.5478], [-0.0102, 1.5522, 10.0237], [10.975, -1.5359, 8.1968], [3.6662, 1.5522, 13.6454], [3.6576, -1.5597, 11.8345], [3.6699, 1.5418, 17.2615], [3.6492, -1.5359, 15.4723], [9.2752, -5.7746, 9.8334], [3.6428, -1.5151, 19.1213], [3.7912, 1.5202, 2.9115], [-1.8306, 5.7986, 11.8345], [3.6699, 1.5418, 6.4076], [3.6428, -1.5152, 4.5478], [3.6662, 1.5521, 10.0237], [3.6492, -1.5359, 8.1968], [7.3119, -5.6986, 11.8345]]}}, {"defect": "Hf on Si's site", "stoichiometric": {"effective formation energy, eV": {"r²SCAN": 4.59, "PBEsol": 4.29, "RPBE": 4.09}, "log10 of its share of the sites at 400 °C": {"r²SCAN": -31.1, "PBEsol": -28.9, "RPBE": -27.4}}, "0.2 at.% more Hf": {"effective formation energy, eV": {"r²SCAN": 2.7, "PBEsol": 1.81, "RPBE": 2.39}, "log10 of its share of the sites at 400 °C": {"r²SCAN": -22.1, "PBEsol": -15.5, "RPBE": -19.8}}, "0.2 at.% more Si": {"effective formation energy, eV": {"r²SCAN": 5.53, "PBEsol": 5.53, "RPBE": 4.94}, "log10 of its share of the sites at 400 °C": {"r²SCAN": -35.5, "PBEsol": -35.6, "RPBE": -31.1}}, "r²SCAN relaxation volume": 11.1, "in r²SCAN": {"parts": [{"part": "Hf on Si's site", "site's multiplicity and symmetry": "4, m2m", "neighbours": {"Si": "4 at 2.67, 2 at 3.19", "Hf": "2 at 2.87, 2 at 2.94"}, "Bader charge": 1.17, "Bader volume": 14.7}]}}, {"defect": "Si on Hf's site", "stoichiometric": {"effective formation energy, eV": {"r²SCAN": 1.72, "PBEsol": 1.68, "RPBE": 1.45}, "log10 of its share of the sites at 400 °C": {"r²SCAN": -12.0, "PBEsol": -11.7, "RPBE": -10.0}}, "0.2 at.% more Hf": {"effective formation energy, eV": {"r²SCAN": 3.61, "PBEsol": 4.16, "RPBE": 3.15}, "log10 of its share of the sites at 400 °C": {"r²SCAN": -20.9, "PBEsol": -25.1, "RPBE": -17.5}}, "0.2 at.% more Si": {"effective formation energy, eV": {"r²SCAN": 0.78, "PBEsol": 0.44, "RPBE": 0.6}, "log10 of its share of the sites at 400 °C": {"r²SCAN": -7.5, "PBEsol": -5.0, "RPBE": -6.2}}, "r²SCAN relaxation volume": 2.4, "in r²SCAN": {"parts": [{"part": "Si on Hf's site", "neighbours": {"Si": "4 at 2.47, 4 at 2.76"}, "Bader charge": 0.04, "Bader volume": 15.1}]}, "structure": {"elements, in order": "Si73Hf35", "positions": [[7.3122, -3.6649, 13.6552], [7.3119, 3.7005, 11.7744], [7.3122, -6.5153, 11.8309], [1.8278, -0.7675, 2.7311], [1.8281, 3.6382, 6.3664], [7.3119, 3.7036, 15.5384], [1.8281, 0.7797, 4.5553], [1.8282, -0.7614, 6.3864], [1.8282, 3.6405, 10.007], [12.7962, -3.6375, 8.1958], [1.8279, 0.7937, 8.21], [1.8282, -0.7804, 10.011], [1.828, 3.6448, 13.6552], [12.7964, -3.6523, 11.8302], [1.8281, 0.7499, 11.8363], [1.8283, -0.7956, 13.6552], [7.3122, -3.6542, 6.3792], [12.7964, -3.6524, 15.4803], [1.8282, 0.7499, 15.4742], [1.8282, -0.7804, 17.2995], [7.3122, -3.6563, 10.02], [7.3122, 3.6574, 8.1907], [1.8279, 0.7936, 19.1006], [-3.6558, 6.533, 10.0], [10.9769, -3.6702, 13.6552], [0.0068, 3.6479, 11.829], [10.9716, -6.5232, 11.8281], [5.4873, -0.7729, 2.7309], [5.4838, 3.6387, 6.3727], [0.0067, 3.6479, 15.4815], [5.4876, 0.7716, 4.5581], [5.4889, -0.7795, 6.38], [5.4744, 3.6461, 10.0045], [5.489, -3.6463, 8.1962], [5.4789, 0.766, 8.1987], [5.4712, -0.7342, 10.0428], [5.4297, 3.6838, 13.6555], [5.4781, -3.6536, 11.8383], [5.5993, 0.7966, 11.9159], [5.4942, -0.7843, 13.6551], [10.9584, -3.6486, 6.3819], [5.4781, -3.6538, 15.4722], [5.5985, 0.7956, 15.395], [5.4712, -0.7347, 17.2679], [10.9679, -3.656, 10.0136], [0.0047, 3.6485, 8.1903], [5.4791, 0.7657, 19.1117], [0.0046, 6.5153, 10.0064], [3.6476, -3.6701, 13.6552], [3.6488, 3.6481, 11.8289], [14.6208, -6.5233, 11.8282], [9.1368, -0.7731, 2.7309], [-1.8275, 3.6388, 6.3726], [3.6489, 3.6481, 15.4815], [9.1366, 0.7715, 4.5581], [9.1351, -0.7794, 6.3801], [-1.8183, 3.6462, 10.0044], [9.1352, -3.6462, 8.1962], [9.1453, 0.7659, 8.1988], [9.1533, -0.7346, 10.0427], [-1.7753, 3.6819, 13.6555], [9.1462, -3.6536, 11.8383], [9.0247, 0.7956, 11.9159], [9.1309, -0.7854, 13.655], [3.6659, -3.6484, 6.3822], [9.1463, -3.6537, 15.4722], [9.0255, 0.7941, 15.3949], [9.1533, -0.7353, 17.2682], [3.6565, -3.656, 10.0137], [3.6513, 3.6486, 8.1902], [9.1453, 0.7658, 19.1117], [3.6513, 6.5153, 10.0063], [7.3099, 2.0902, 13.6602], [7.3122, -1.5644, 11.82], [7.3122, 1.55, 17.3104], [7.3122, -1.5647, 15.4906], [12.7962, -5.7566, 10.0016], [7.3121, -1.54, 19.0972], [7.3121, 1.5283, 2.731], [1.8278, 5.7526, 11.8287], [7.3121, 1.5382, 6.3846], [7.3119, -1.5422, 4.5575], [7.3122, 1.55, 9.9996], [7.3121, -1.5399, 8.2136], [0.012, 1.5359, 13.6551], [10.9808, -1.5624, 11.8402], [-0.0127, 1.5346, 17.2766], [10.9809, -1.5624, 15.4704], [5.484, -5.7587, 10.0115], [10.9634, -1.5417, 19.1113], [-0.0004, 1.533, 2.731], [5.48, 5.7652, 11.8268], [-0.0001, 1.5361, 6.3747], [10.9637, -1.529, 4.5597], [-0.0127, 1.5346, 10.0338], [10.9633, -1.5416, 8.1994], [3.6442, 1.5364, 13.6551], [3.644, -1.562, 11.8403], [3.6687, 1.5347, 17.2768], [3.644, -1.5621, 15.4702], [9.1402, -5.7587, 10.0114], [3.6611, -1.5417, 19.1112], [3.6564, 1.5331, 2.731], [-1.824, 5.7648, 11.8273], [3.6561, 1.5361, 6.3748], [3.6604, -1.5293, 4.5592], [3.6686, 1.5347, 10.0336], [3.6611, -1.5416, 8.1995]]}}, {"defect": "Hf on Si's site and Si interstitial, which the Hf interstitial can turn into", "stoichiometric": {"effective formation energy, eV": {"r²SCAN": 6.36, "PBEsol": 6.19, "RPBE": 5.83}, "log10 of its share of the sites at 400 °C": {"r²SCAN": -43.1, "PBEsol": -41.9, "RPBE": -39.1}}, "0.2 at.% more Hf": {"effective formation energy, eV": {"r²SCAN": 5.1, "PBEsol": 4.54, "RPBE": 4.69}, "log10 of its share of the sites at 400 °C": {"r²SCAN": -37.2, "PBEsol": -33.0, "RPBE": -34.1}}, "0.2 at.% more Si": {"effective formation energy, eV": {"r²SCAN": 6.99, "PBEsol": 7.02, "RPBE": 6.39}, "log10 of its share of the sites at 400 °C": {"r²SCAN": -46.1, "PBEsol": -46.3, "RPBE": -41.7}}, "r²SCAN relaxation volume": 27.2, "in r²SCAN": {"parts": [{"part": "Hf on Si's site", "site's multiplicity and symmetry": "4, m2m", "neighbours": {"Si": "1 at 2.61, 1 at 2.71, 4 at 2.74", "Hf": "2 at 2.80, 2 at 2.83"}, "Bader charge": 0.9, "Bader volume": 14.5}, {"part": "Si interstitial", "neighbours": {"Si": "2 at 2.31, 3 at 2.33", "Hf": "2 at 2.79, 2 at 2.80"}, "Bader charge": -0.47, "Bader volume": 13.6}], "the parts' distances from each other, from an antisite's lattice site": [3.85], "other atoms far off any site, with that distance": [["Hf", 0.91]]}, "structure": {"elements, in order": "Si72Hf37", "positions": [[7.3121, -3.6878, 13.7684], [7.3125, 3.6272, 12.1028], [1.8281, -0.4801, 2.6179], [1.828, 3.6333, 6.3604], [7.3121, 3.6817, 15.4735], [1.8281, 0.7745, 4.6078], [1.8279, -0.7875, 6.3856], [1.8281, 3.6459, 10.0221], [12.7962, -3.6337, 8.1657], [1.828, 0.7708, 8.1986], [1.828, -0.7692, 10.0259], [1.8282, 3.6466, 13.6863], [12.7963, -3.639, 11.8356], [1.8281, 0.7757, 11.8487], [1.828, -0.7765, 13.6523], [7.3122, -3.6618, 6.3648], [12.7961, -3.6381, 15.4852], [1.828, 0.7908, 15.4589], [1.8279, -0.7742, 17.2781], [7.3121, -3.6897, 9.9007], [7.3117, 3.6265, 7.9688], [1.828, 0.8204, 19.026], [-3.656, 4.6618, 10.036], [10.9932, -3.6437, 13.6696], [0.0254, 3.6718, 11.8774], [10.9516, -6.5426, 11.8394], [5.4891, -0.7843, 2.7481], [5.4586, 3.6604, 6.3662], [0.002, 3.6693, 15.4887], [5.5388, 0.7441, 4.6113], [5.4858, -0.8076, 6.3941], [5.2236, 3.6168, 10.0236], [5.458, -3.6192, 8.1565], [5.4957, 0.7631, 8.221], [5.4977, -0.7838, 10.027], [5.4522, 3.6699, 13.6862], [5.3773, -3.6847, 11.8306], [5.5012, 0.7632, 11.8322], [5.4868, -0.7962, 13.6435], [10.9834, -3.6301, 6.3493], [5.4698, -3.625, 15.492], [5.4833, 0.7531, 15.4579], [5.4871, -0.8138, 17.2786], [10.9958, -3.6359, 9.9924], [0.0286, 3.6561, 8.1664], [5.5463, 0.7502, 19.0485], [0.0188, 6.5291, 9.9944], [3.6309, -3.6434, 13.6698], [3.631, 3.6717, 11.8773], [14.6413, -6.5422, 11.8395], [9.1354, -0.784, 2.748], [-1.8028, 3.6606, 6.3663], [3.6543, 3.6693, 15.4886], [9.0854, 0.7443, 4.6115], [9.1387, -0.8075, 6.3941], [-1.5674, 3.6168, 10.0238], [9.1662, -3.6196, 8.1568], [9.1286, 0.7632, 8.2209], [9.1267, -0.7837, 10.027], [-1.796, 3.6699, 13.6865], [9.247, -3.6851, 11.8307], [9.1232, 0.763, 11.8323], [9.1376, -0.7963, 13.6435], [3.6408, -3.6301, 6.3492], [9.1544, -3.6254, 15.4917], [9.141, 0.7531, 15.458], [9.1373, -0.8139, 17.2785], [3.6284, -3.6356, 9.9924], [3.6275, 3.6561, 8.1662], [9.0778, 0.7502, 19.0483], [3.6372, 6.5294, 9.9944], [7.3122, -7.5971, 10.1513], [7.3121, 1.519, 13.6745], [7.3122, -1.6396, 11.8371], [7.312, 1.5531, 17.2425], [7.3122, -1.5494, 15.4647], [12.7962, -5.75, 10.0138], [7.3122, -1.5625, 19.1031], [7.312, 1.5346, 2.7301], [1.8283, 5.7602, 11.8436], [7.3121, 1.5267, 6.4029], [7.3123, -1.5522, 4.5676], [7.3123, 1.6719, 10.0279], [7.3123, -1.5537, 8.2009], [-0.0089, 1.5532, 13.6524], [10.9644, -1.5506, 11.8364], [-0.0226, 1.5492, 17.2578], [10.9754, -1.5309, 15.4734], [5.3342, -5.7495, 9.8316], [10.9813, -1.5248, 19.1332], [-0.1436, 1.5277, 2.9129], [5.4907, 5.787, 11.8226], [-0.0134, 1.5433, 6.4028], [10.9787, -1.5104, 4.5474], [0.0196, 1.5174, 10.0246], [10.9742, -1.5271, 8.1944], [3.6649, 1.5532, 13.6524], [3.6599, -1.5504, 11.8364], [3.6787, 1.5492, 17.2578], [3.6488, -1.5307, 15.4735], [9.2898, -5.7502, 9.8322], [3.6428, -1.5248, 19.1332], [3.7996, 1.5271, 2.9122], [-1.8342, 5.787, 11.8229], [3.6695, 1.5433, 6.4026], [3.6456, -1.5103, 4.5475], [3.6363, 1.5174, 10.0244], [3.6501, -1.527, 8.1943], [7.3115, -5.6118, 11.853]]}}, {"defect": "Hf interstitial", "stoichiometric": {"effective formation energy, eV": {"r²SCAN": 6.37, "PBEsol": 6.23, "RPBE": 5.76}, "log10 of its share of the sites at 400 °C": {"r²SCAN": -43.4, "PBEsol": -42.3, "RPBE": -38.8}}, "0.2 at.% more Hf": {"effective formation energy, eV": {"r²SCAN": 5.11, "PBEsol": 4.58, "RPBE": 4.62}, "log10 of its share of the sites at 400 °C": {"r²SCAN": -37.4, "PBEsol": -33.4, "RPBE": -33.7}}, "0.2 at.% more Si": {"effective formation energy, eV": {"r²SCAN": 7.0, "PBEsol": 7.06, "RPBE": 6.32}, "log10 of its share of the sites at 400 °C": {"r²SCAN": -46.3, "PBEsol": -46.8, "RPBE": -41.3}}, "r²SCAN relaxation volume": 34.3, "in r²SCAN": {"parts": [{"part": "Hf interstitial", "neighbours": {"Si": "4 at 2.40, 1 at 2.41", "Hf": "1 at 2.88, 4 at 2.94"}, "Bader charge": 0.65, "Bader volume": 13.3}]}}, {"defect": "Si interstitial", "stoichiometric": {"effective formation energy, eV": {"r²SCAN": 3.54, "PBEsol": 3.49, "RPBE": 3.3}, "log10 of its share of the sites at 400 °C": {"r²SCAN": -24.5, "PBEsol": -24.1, "RPBE": -22.6}}, "0.2 at.% more Hf": {"effective formation energy, eV": {"r²SCAN": 4.17, "PBEsol": 4.32, "RPBE": 3.87}, "log10 of its share of the sites at 400 °C": {"r²SCAN": -27.4, "PBEsol": -28.5, "RPBE": -25.2}}, "0.2 at.% more Si": {"effective formation energy, eV": {"r²SCAN": 3.23, "PBEsol": 3.08, "RPBE": 3.01}, "log10 of its share of the sites at 400 °C": {"r²SCAN": -23.0, "PBEsol": -21.9, "RPBE": -21.4}}, "r²SCAN relaxation volume": 15.6, "in r²SCAN": {"parts": [{"part": "Si interstitial", "neighbours": {"Si": "2 at 2.30, 3 at 2.31", "Hf": "1 at 2.81, 4 at 2.85"}, "Bader charge": -0.24, "Bader volume": 12.8}]}, "structure": {"elements, in order": "Si73Hf36", "positions": [[7.3121, -3.6491, 13.6405], [7.3121, 4.4761, 10.0139], [7.3121, -6.413, 11.8805], [1.8281, -0.7665, 2.7261], [1.8279, 3.6424, 6.328], [7.3121, 3.6499, 15.5062], [1.828, 0.7793, 4.551], [1.828, -0.7934, 6.3665], [1.8281, 3.6371, 10.0139], [12.7962, -3.6398, 8.1958], [1.8279, 0.7551, 8.1801], [1.8279, -0.7915, 10.0139], [1.8281, 3.6425, 13.6997], [12.7961, -3.6397, 11.832], [1.828, 0.7552, 11.8476], [1.828, -0.7933, 13.6612], [7.3121, -3.6491, 6.3873], [12.7961, -3.6449, 15.4458], [1.828, 0.7794, 15.4766], [1.828, -0.7664, 17.3016], [7.3121, -3.6392, 10.0139], [7.3117, 3.6001, 7.8877], [1.8279, 0.8819, 19.0716], [-3.6563, 6.7904, 10.0138], [10.9735, -3.6518, 13.6422], [0.0411, 3.6438, 11.884], [10.9689, -6.5267, 11.8371], [5.4765, -0.7944, 2.7244], [5.4438, 3.6371, 6.3227], [0.0133, 3.6573, 15.5066], [5.4785, 0.7621, 4.544], [5.4801, -0.7819, 6.3744], [5.1733, 3.599, 10.0137], [5.4795, -3.6302, 8.1969], [5.4909, 0.7836, 8.1944], [5.4931, -0.7581, 10.0139], [5.4441, 3.637, 13.7048], [5.4795, -3.6301, 11.8309], [5.491, 0.7839, 11.8333], [5.48, -0.7815, 13.6534], [10.9735, -3.6518, 6.3856], [5.4972, -3.6375, 15.4455], [5.4785, 0.7622, 15.4839], [5.4763, -0.7943, 17.3033], [10.9735, -3.6467, 10.0139], [0.0409, 3.6437, 8.1439], [5.4847, 0.7681, 19.1149], [0.0089, 6.519, 10.0139], [3.6506, -3.6518, 13.6421], [3.615, 3.6436, 11.8837], [14.6236, -6.5267, 11.8372], [9.1479, -0.7944, 2.7243], [-1.7881, 3.6371, 6.323], [3.6428, 3.6573, 15.5065], [9.1457, 0.7621, 4.5439], [9.1441, -0.7817, 6.3743], [-1.5172, 3.5993, 10.0141], [9.1446, -3.6302, 8.1969], [9.1332, 0.7837, 8.1944], [9.1311, -0.7583, 10.0139], [-1.7879, 3.6371, 13.705], [9.1446, -3.6302, 11.8308], [9.1333, 0.7835, 11.8334], [9.144, -0.7819, 13.6534], [3.6507, -3.6518, 6.3856], [9.1268, -3.6375, 15.4455], [9.1457, 0.7621, 15.4838], [9.1477, -0.7943, 17.3034], [3.6507, -3.6467, 10.0139], [3.6148, 3.6437, 8.1439], [9.1394, 0.7682, 19.1149], [3.6471, 6.519, 10.0137], [7.3124, 3.5999, 12.14], [7.3121, -1.5385, 11.8345], [7.3121, 1.5355, 17.305], [7.312, -1.5342, 15.4697], [12.7962, -5.7487, 10.0139], [7.3119, -1.5469, 19.1091], [7.3121, 1.5354, 2.7228], [1.8281, 5.7479, 11.8429], [7.312, 1.5059, 6.3297], [7.3121, -1.5342, 4.558], [7.3122, 1.6643, 10.0138], [7.3121, -1.5386, 8.1933], [0.0027, 1.5403, 13.6668], [10.9644, -1.5417, 11.8341], [-0.0109, 1.5468, 17.2913], [10.9673, -1.5443, 15.4716], [5.4744, -5.7306, 10.0139], [10.9834, -1.5619, 19.1324], [-0.0109, 1.5468, 2.7365], [5.4996, 5.7327, 11.8191], [0.0027, 1.5403, 6.361], [10.9674, -1.5444, 4.556], [0.034, 1.5012, 10.0139], [10.9644, -1.5417, 8.1936], [3.6532, 1.5402, 13.6667], [3.6597, -1.5417, 11.8342], [3.6669, 1.5469, 17.2912], [3.6568, -1.5444, 15.4717], [9.1497, -5.7306, 10.0139], [3.6404, -1.562, 19.133], [3.667, 1.5469, 2.7365], [-1.8433, 5.7331, 11.8194], [3.6532, 1.5403, 6.3611], [3.6569, -1.5443, 4.5561], [3.6219, 1.501, 10.0138], [3.6597, -1.5417, 8.1936], [7.3121, 1.5058, 13.6981]]}}], "run_times": ["r²SCAN relaxation of the crystal, and its stresses in each functional, in our DFT code (6 atoms): 218 s on 16 vCPUs (AMD EPYC).", "r²SCAN relaxation in our DFT code (108 atoms): 17 s on 16 vCPUs (AMD EPYC).", "r²SCAN single point, with a search for lower electronic states, in our DFT code (108 atoms): 450 s on 16 vCPUs (Intel Xeon).", "PBEsol single point, with a search for lower electronic states, in our DFT code (108 atoms): 221 s on 16 vCPUs (AMD EPYC).", "RPBE single point, with a search for lower electronic states, in our DFT code (108 atoms): 243 s on 16 vCPUs (AMD EPYC).", "r²SCAN vibrations in our DFT code, 7 runs (107 to 109 atoms): 20 to 495 s each on one H200.", "search for forms on a learned potential, 6 runs (107 to 109 atoms): 28 to 108 s each on 16 vCPUs (Intel Xeon).", "r²SCAN single points on proposed structures in our DFT code, 6 runs (107 to 109 atoms): 27 to 111 s each on 16 vCPUs (AMD EPYC).", "r²SCAN relaxation in our DFT code, 9 runs (107 to 109 atoms): 9 to 16 s each on one H200.", "r²SCAN single point, with a search for lower electronic states, in our DFT code, 9 runs (107 to 109 atoms): 21 to 33 s each on one H200.", "PBEsol single point, with a search for lower electronic states, in our DFT code, 9 runs (107 to 109 atoms): 14 to 21 s each on one H200.", "RPBE single point, with a search for lower electronic states, in our DFT code, 9 runs (107 to 109 atoms): 13 to 31 s each on one H200.", "r²SCAN vibrations in our DFT code (108 atoms): 249 s on one H100."]}